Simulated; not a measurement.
{"formula": "NiSiSb", "space_group": "P2_1/c", "property": "Bader charges", "method": {"name": "r²SCAN, with Bader's analysis of the density", "program": "our DFT code", "known_error": "In our tests on over 100 crystals, our DFT code's and VASP's mean charges of an element differed by 0.01 e in the median, and by about 0.3 e at most, in perchlorates, where our DFT code's match a calculation with all the electrons."}, "notes": ["A Bader charge is not an oxidation state: in a salt it's usually smaller, and in an alloy it also counts how the atoms share the space.", "Our own script averages the atoms' charges, and gives any maximum of the density on a bond between two like atoms of a non-metal or metalloid to those atoms.", "Electrons between the atoms, as in an electride, count as an atom's unless the density has a maximum there.", "The values leave out spin–orbit coupling."], "caution": "The crystal's structure or ground state is in some doubt; see the notes after the results.", "structure": {"cell": {"a": 6.242, "b": 6.098, "c": 6.215, "beta": 119.95}, "sites": [["Ni", "4e", 0.21, 0.0116, -0.0032], ["Si", "4e", 0.1475, 0.1485, 0.3078], ["Sb", "4e", 0.3412, 0.6228, 0.1884]], "relaxed_in": "r²SCAN", "starting_structure": "a guess, made by putting other elements into a known structure and scaling its cell"}, "values": {"mean_charges_e": {"Ni": -0.48, "Si": 0.36, "Sb": 0.12}, "mean_basin_volumes_Å3": {"Ni": 13.4, "Si": 15.3, "Sb": 22.5}}, "ground_state": {"method": "r²SCAN", "program": "our DFT code", "energy_above_hull_meV_per_atom": 181, "magnetic_order": "none"}, "notes_on_the_results": {"notes": ["The remaining notes are on the crystal's structure and ground state.", "Another structure of this formula, one built by analogy with a form of PtSiSb, in space group Pbca, lies 12 meV per atom below the crystal."]}, "run_times": {"this_property": ["Our DFT code, r²SCAN single point with Bader charges (12 atoms, 432 k-points): 23 s on 16 vCPUs (AMD EPYC)."]}}